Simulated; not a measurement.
{"material": "Fm-3m SrS(100) on Pnma ThSe₂(100)", "family": "junctions of semiconductors and insulators", "design": {"substrate": "ThSe2", "film": "SrS", "fit": 1}, "method": "One abrupt interface between two stoichiometric slabs in vacuum, at 0 K, with the film strained to the substrate. Indices are on the axes of each space group's standard setting. Each crystal was relaxed beforehand in r²SCAN+rVV10 in VASP. The learned potential PET-MAD ranked its faces and endings, and with D3 chose the arrangement, and but for magnetic metals and some other magnets set the film's thinning and inner displacements and each slab's far face, which DFT holds as they are. r²SCAN+rVV10 in our DFT code (PAW, 480 eV, dipole correction) relaxed up to 6 Å on each side of the interface, and the same atoms of each slab alone, for up to three pairs of endings. The values are those of the pair with the highest work of separation less the cost of its two cuts, which is the potential's less what the bare slabs gain in DFT. Band edges are those of the unstrained bulk crystals in HSE06, plus any spin–orbit shift from r²SCAN in VASP, lined up by the atoms' potentials in each slab's middle, and followed to the interface along any field there.", "check_against_measurements": {"summary": "The valence offsets were compared with published measurements on 103 pairs, whatever face was measured, and the conduction offsets on 40, many of them derived from measured gaps. They were 0.91 and 0.93 eV off (root mean square). Half of the valence offsets were within 0.38 eV, but 19 missed by over 1 eV, and the worst by 3.9 eV. Sorted afterwards, those with a face that is said to be made neutral by a partly filled plane, or with a warning of a field, did no better than predicting no change, and those with a gap of over 6 eV were about 1.2 eV off. The work and the dipole are unchecked. About a fifth of the library was added after this comparison: most of its magnets, ordered alloys and semimetals, every crystal of over 24 atoms, and those with Pr, Nd or a noble gas.", "properties": {"valence offset": {"bar": "missed, with a mean error in a change of 0.92 eV, against a bar of 0.35 and 1.76 for predicting no change", "least_change_taken_as_resolved": "0.95 eV"}, "conduction offset": {"bar": "missed, with a mean error in a change of 0.70 eV, against a bar of 0.35 and 1.42 for predicting no change", "least_change_taken_as_resolved": "0.95 eV"}}}, "known_limit": "Our DFT code often warns that a k-mesh, which is shifted off Γ, lacks the crystal's symmetry. For 107 bulk crystals with that warning, the HSE06 gaps were within 0.1 eV of VASP's. Its effect on the slabs is untested.", "warnings": ["Nothing tests how far the two crystals would react in time, or whether this interface could be grown. Other faces, endings or oxygen contents can give very different values."], "caution": "Some of these results are doubtful; see the notes after them.", "substrate": {"formula": "ThSe2", "space_group": "Pnma", "lattice_lengths_A": [7.611, 4.432, 9.085], "face": "(100)", "cells_in_the_ending": 1, "outer_planes_before_relaxing": "Se, Se at 1.3 Å, Th₂ at 2.1 Å, Se at 3.0 Å", "on_the_relaxed_bare_face": "each element's outermost atom lies at a depth of 0.0 Å for Se and 1.7 Å for Th", "hse06_gap_eV": 1.05, "r2scan_rvv10_gap_without_spin_orbit_coupling_eV": 0.93, "spin_orbit_coupling_included": true, "bare_ionisation_energy_eV": 6.29, "bare_electron_affinity_eV": 5.24}, "film": {"formula": "SrS", "space_group": "Fm-3m", "lattice_lengths_A": [6.025, 6.025, 6.025], "face": "(100)", "cells_in_the_ending": 1, "outer_planes_before_relaxing": "SrS, SrS at 3.0 Å", "on_the_relaxed_bare_face": "each element's outermost atom lies at a depth of 0.0 Å for S and 0.0 Å for Sr", "note": "The lattice lengths are the unstrained crystal's, and the bare levels the strained film's.", "hse06_gap_eV": 3.42, "r2scan_rvv10_gap_without_spin_orbit_coupling_eV": 2.86, "spin_orbit_coupling_included": true, "bare_ionisation_energy_eV": 5.09, "bare_electron_affinity_eV": 1.67}, "fit": "9 cells of SrS(100) on 4 of ThSe₂(100), with [01-1] along [021], in 161.1 Å² and 252 atoms; the film is strained by +0.5% and −1.9% in the plane and +0.5% along its normal", "values": {"valence_offset_eV": 0.73, "conduction_offset_eV": 3.1, "work_of_separation_J_per_m2": 0.28, "shortest_distance_across_A": 3.15, "interface_dipole_eV": -0.47, "alignment": "staggered (type II), with the lower conduction edge in ThSe₂ and the higher valence edge in SrS"}, "standard_errors": {"valence_offset_eV": 0.2, "conduction_offset_eV": 0.2, "interface_dipole_eV": 0.2}, "definitions": {"valence_offset_eV": "The film's valence edge less the substrate's.", "conduction_offset_eV": "The film's conduction edge less the substrate's.", "work_of_separation_J_per_m2": "The energy to part the interface into two relaxed slabs, with the film still strained.", "shortest_distance_across_A": "The shortest distance between an atom of the substrate and one of the film.", "interface_dipole_eV": "How far joining raises the film's levels against the substrate's, from where a common vacuum level puts them.", "standard_errors": "Rough allowances for tied endings, a field in a slab, charge in r²SCAN's bands or a semimetal's gap on the k-mesh. They aren't statistical, and leave out the method's own error."}, "search": ["the learned potential PET-MAD, with D3's dispersion, relaxed 32 placings, and has a work of separation of 0.42 J/m² for this one", "ThSe₂ ends, before relaxing and in one cell of its face, in Se, Se at 1.3 Å, Th₂ at 2.1 Å, Se at 3.0 Å", "SrS ends, before relaxing and in one cell of its face, in SrS, SrS at 3.0 Å"], "other_endings": [], "bonding": "shortest distance across 3.15 Å (Sr–Se, the film's atom first); contacts within 1.17 times their covalent radii and 0.7 Å of both atoms' shortest: Sr–Se 3.7 per nm² at 3.15–3.59 Å", "structure": {"cell_A": [[8.865, 9.085, 0.0], [-8.865, 9.085, 0.0], [0.0, 0.0, 53.76]], "symbols": "Se Se Th Th Se Se Se Se Th Th Se Se Se Se Th Th Se Se Se Se Th Th Se Se Se Se Th Th Se Se Se Se Th Th Se Se Se Se Th Th Se Se Se Se Th Th Se Se Se Se Th Th Se Se Se Se Th Th Se Se Se Se Th Th Se Se Se Se Th Th Se Se Se Se Th Th Se Se Se Se Th Th Se Se Se Se Th Th Se Se Se Se Th Th Se Se Se Se Th Th Se Se Se Se Th Th Se Se Se Se Th Th Se Se Se Se Th Th Se Se Se Se Th Th Se Se Se Se Th Th Se Se Se Se Th Th Se Se Se Se Th Th Se Se Sr S Sr S Sr S Sr S Sr S Sr S Sr S Sr S Sr S Sr S Sr S Sr S Sr S Sr S Sr S Sr S Sr S Sr S Sr S Sr S Sr S Sr S Sr S Sr S Sr S Sr S Sr S Sr S Sr S Sr S Sr S Sr S Sr S Sr S Sr S Sr S Sr S Sr S Sr S Sr S Sr S Sr S Sr S Sr S Sr S Sr S Sr S Sr S Sr S Sr S Sr S Sr S Sr S Sr S", "substrate_atoms": 144, "positions_from_the_learned_potential_A": [[-1.1, 10.93, 6.51], [-3.32, 13.8, 7.13], [-1.11, 14.68, 8.66], [-3.32, 10.64, 8.25], [7.76, 8.45, 8.86], [-1.11, 12.14, 10.1], [5.54, 6.16, 10.69], [-3.32, 9.72, 11.25], [7.76, 7.98, 12.2], [-3.32, 12.53, 12.22], [-1.11, 14.27, 13.05], [-1.11, 10.58, 13.9], [5.54, 7.59, 14.33], [-3.32, 12.99, 15.18], [-1.11, 14.73, 16.0], [-3.32, 10.19, 16.03], [7.76, 8.45, 16.85], [-1.11, 12.14, 17.7], [5.54, 6.04, 18.14], [-3.32, 9.72, 18.99], [7.76, 7.98, 19.81], [-3.32, 12.53, 19.84], [-1.11, 14.27, 20.66], [-1.11, 10.58, 21.51], [5.54, 7.59, 21.94], [-3.32, 12.99, 22.79], [-1.11, 14.73, 23.61], [-3.34, 10.2, 23.73], [7.75, 8.48, 24.54], [-1.11, 12.12, 25.28], [5.55, 6.0, 25.71], [-3.41, 9.73, 26.88], [-1.1, 16.75, 27.35], [-3.3, 12.62, 27.4], [-1.11, 12.06, 29.07], [5.82, 6.39, 29.03], [-5.54, 10.93, 6.51], [1.11, 4.71, 7.13], [3.32, 5.6, 8.66], [1.11, 1.56, 8.25], [3.33, 8.45, 8.86], [-5.54, 12.14, 10.1], [1.11, 6.16, 10.69], [-7.76, 9.72, 11.25], [3.32, 7.98, 12.2], [1.11, 3.44, 12.22], [3.32, 5.18, 13.05], [-5.54, 10.58, 13.9], [1.11, 7.59, 14.33], [1.11, 3.9, 15.18], [3.32, 5.64, 16.0], [-7.76, 10.19, 16.03], [3.32, 8.45, 16.85], [-5.54, 12.14, 17.7], [1.11, 6.04, 18.14], [-7.76, 9.72, 18.99], [3.32, 7.98, 19.81], [1.11, 3.44, 19.84], [3.32, 5.18, 20.66], [-5.54, 10.58, 21.51], [1.11, 7.59, 21.94], [1.11, 3.9, 22.79], [3.32, 5.64, 23.61], [-7.74, 10.17, 23.58], [3.4, 8.44, 24.63], [-5.55, 12.02, 25.21], [1.11, 6.07, 25.77], [-7.71, 9.66, 27.44], [3.37, 7.45, 27.53], [1.08, 3.47, 27.11], [3.15, 4.34, 28.78], [1.14, 7.44, 29.27], [3.33, 10.93, 6.51], [1.11, 13.8, 7.13], [3.32, 14.68, 8.66], [1.11, 10.64, 8.25], [-5.53, 8.45, 8.86], [3.32, 12.14, 10.1], [1.11, 15.25, 10.69], [1.11, 9.72, 11.25], [-5.54, 7.98, 12.2], [1.11, 12.53, 12.22], [3.32, 14.27, 13.05], [3.32, 10.58, 13.9], [1.11, 16.68, 14.33], [1.11, 12.99, 15.18], [3.32, 14.73, 16.0], [1.11, 10.19, 16.03], [-5.54, 8.45, 16.85], [3.32, 12.14, 17.7], [1.11, 15.12, 18.14], [1.11, 9.72, 18.99], [-5.54, 7.98, 19.81], [1.11, 12.53, 19.84], [3.32, 14.27, 20.66], [3.32, 10.58, 21.51], [1.11, 16.68, 21.94], [1.11, 12.99, 22.79], [3.32, 14.73, 23.61], [1.12, 10.19, 23.74], [-5.6, 8.44, 24.61], [3.34, 12.01, 25.21], [1.11, 15.08, 25.71], [1.19, 9.72, 26.87], [-5.57, 7.46, 27.51], [1.08, 12.62, 27.41], [3.49, 13.37, 28.82], [0.86, 15.5, 29.03], [-1.1, 1.84, 6.51], [-3.32, 4.71, 7.13], [-1.11, 5.6, 8.66], [5.54, 10.64, 8.25], [-1.1, 8.45, 8.86], [-1.11, 3.06, 10.1], [-3.32, 6.16, 10.69], [5.54, 9.72, 11.25], [-1.11, 7.98, 12.2], [-3.32, 3.44, 12.22], [-1.11, 5.18, 13.05], [-1.11, 1.49, 13.9], [-3.32, 7.59, 14.33], [-3.32, 3.9, 15.18], [-1.11, 5.64, 16.0], [5.54, 10.19, 16.03], [-1.11, 8.45, 16.85], [-1.11, 3.05, 17.7], [-3.32, 6.04, 18.14], [5.54, 9.72, 18.99], [-1.11, 7.98, 19.81], [-3.32, 3.44, 19.84], [-1.11, 5.18, 20.66], [-1.11, 1.49, 21.51], [-3.32, 7.59, 21.94], [-3.32, 3.9, 22.79], [-1.11, 5.64, 23.61], [5.52, 10.17, 23.55], [-1.11, 8.45, 24.58], [-1.12, 2.83, 25.17], [-3.34, 6.05, 25.78], [5.51, 9.65, 27.56], [-1.11, 7.72, 27.52], [-3.31, 3.45, 27.14], [-1.11, 4.51, 28.66], [-3.38, 7.42, 29.28], [-1.21, 8.39, 47.2], [-1.21, 11.42, 47.25], [-4.16, 8.39, 44.25], [-1.21, 8.39, 44.24], [-1.21, 8.39, 41.23], [-4.17, 8.39, 41.23], [-4.17, 8.39, 38.2], [-1.21, 8.39, 38.2], [-1.21, 8.37, 35.16], [-4.17, 8.4, 35.23], [-4.14, 8.38, 32.19], [-1.2, 8.4, 32.27], [1.75, 11.42, 47.2], [1.75, 14.45, 47.25], [-1.21, 11.42, 44.25], [1.75, 11.42, 44.24], [1.74, 11.42, 41.23], [-1.21, 11.42, 41.23], [-1.21, 11.42, 38.2], [1.74, 11.42, 38.2], [1.75, 11.43, 35.12], [-1.21, 11.41, 35.22], [-1.2, 11.41, 32.17], [1.76, 11.41, 32.18], [-4.16, 5.36, 47.2], [-4.16, 8.39, 47.25], [1.75, 14.45, 44.25], [-4.16, 5.36, 44.24], [-4.17, 5.36, 41.23], [1.74, 14.44, 41.23], [1.74, 14.44, 38.2], [-4.17, 5.36, 38.2], [-4.16, 5.35, 35.16], [1.75, 14.45, 35.2], [1.75, 14.45, 32.07], [-4.16, 5.33, 32.29], [1.75, 5.36, 47.2], [1.75, 8.39, 47.25], [-1.21, 5.36, 44.25], [1.75, 5.36, 44.24], [1.74, 5.36, 41.23], [-1.21, 5.36, 41.23], [-1.21, 5.36, 38.2], [1.74, 5.36, 38.2], [1.74, 5.35, 35.16], [-1.21, 5.35, 35.19], [-1.21, 5.38, 32.02], [1.74, 5.32, 32.29], [4.7, 8.39, 47.2], [4.7, 11.42, 47.25], [1.75, 8.39, 44.25], [4.7, 8.39, 44.24], [4.7, 8.39, 41.23], [1.74, 8.39, 41.23], [1.74, 8.39, 38.2], [4.7, 8.39, 38.2], [4.7, 8.38, 35.13], [1.75, 8.4, 35.23], [1.73, 8.38, 32.2], [4.68, 8.41, 32.18], [-1.21, 2.33, 47.2], [-1.21, 5.36, 47.25], [4.7, 11.42, 44.25], [-1.21, 2.33, 44.24], [-1.21, 2.33, 41.23], [4.7, 11.42, 41.23], [4.7, 11.42, 38.2], [-1.21, 2.33, 38.2], [-1.21, 2.34, 35.11], [4.7, 11.4, 35.2], [4.69, 11.42, 32.15], [-1.21, 2.3, 32.16], [-4.16, 11.42, 47.2], [4.7, 5.36, 47.25], [1.75, 2.33, 44.25], [-4.16, 11.42, 44.24], [-4.17, 11.42, 41.23], [1.74, 2.33, 41.23], [1.74, 2.33, 38.2], [-4.17, 11.42, 38.2], [-4.16, 11.43, 35.12], [1.75, 2.32, 35.2], [1.75, 2.33, 32.17], [-4.16, 11.41, 32.17], [-1.21, 14.45, 47.2], [7.66, 8.39, 47.25], [4.7, 5.36, 44.25], [-1.21, 14.45, 44.24], [-1.21, 14.44, 41.23], [4.7, 5.36, 41.23], [4.7, 5.36, 38.2], [-1.21, 14.44, 38.2], [-1.21, 14.44, 35.16], [4.7, 5.36, 35.19], [4.7, 5.36, 32.06], [-1.2, 14.44, 32.29], [-7.12, 8.39, 47.2], [1.75, 2.33, 47.25], [7.66, 8.39, 44.25], [-7.12, 8.39, 44.24], [-7.12, 8.39, 41.23], [7.65, 8.39, 41.23], [7.65, 8.39, 38.2], [-7.12, 8.39, 38.2], [-7.12, 8.37, 35.13], [7.65, 8.39, 35.19], [7.65, 8.34, 32.16], [-7.1, 8.41, 32.19]], "relaxed_positions_A": [[-1.1, 10.93, 6.51], [-3.32, 13.8, 7.13], [-1.11, 14.68, 8.66], [-3.32, 10.64, 8.25], [7.76, 8.45, 8.86], [-1.11, 12.14, 10.1], [5.54, 6.16, 10.69], [-3.32, 9.72, 11.25], [7.76, 7.98, 12.2], [-3.32, 12.53, 12.22], [-1.11, 14.27, 13.05], [-1.11, 10.58, 13.9], [5.54, 7.59, 14.33], [-3.32, 12.99, 15.18], [-1.11, 14.73, 16.0], [-3.32, 10.19, 16.03], [7.76, 8.45, 16.85], [-1.11, 12.14, 17.7], [5.54, 6.04, 18.14], [-3.32, 9.72, 18.99], [7.76, 7.98, 19.81], [-3.32, 12.53, 19.84], [-1.11, 14.27, 20.66], [-1.11, 10.58, 21.51], [5.54, 7.59, 21.94], [-3.32, 12.99, 22.79], [-1.11, 14.73, 23.61], [-3.33, 10.2, 23.79], [7.75, 8.5, 24.53], [-1.11, 12.18, 25.29], [5.55, 6.0, 25.68], [-3.41, 9.77, 26.83], [-1.11, 16.74, 27.35], [-3.31, 12.65, 27.46], [-1.11, 12.0, 29.03], [5.83, 6.37, 28.98], [-5.54, 10.93, 6.51], [1.11, 4.71, 7.13], [3.32, 5.6, 8.66], [1.11, 1.56, 8.25], [3.33, 8.45, 8.86], [-5.54, 12.14, 10.1], [1.11, 6.16, 10.69], [-7.76, 9.72, 11.25], [3.32, 7.98, 12.2], [1.11, 3.44, 12.22], [3.32, 5.18, 13.05], [-5.54, 10.58, 13.9], [1.11, 7.59, 14.33], [1.11, 3.9, 15.18], [3.32, 5.64, 16.0], [-7.76, 10.19, 16.03], [3.32, 8.45, 16.85], [-5.54, 12.14, 17.7], [1.11, 6.04, 18.14], [-7.76, 9.72, 18.99], [3.32, 7.98, 19.81], [1.11, 3.44, 19.84], [3.32, 5.18, 20.66], [-5.54, 10.58, 21.51], [1.11, 7.59, 21.94], [1.11, 3.9, 22.79], [3.32, 5.64, 23.61], [-7.72, 10.17, 23.6], [3.39, 8.43, 24.64], [-5.58, 12.06, 25.22], [1.12, 6.04, 25.77], [-7.73, 9.65, 27.37], [3.36, 7.47, 27.58], [1.06, 3.45, 27.18], [3.12, 4.43, 28.76], [1.14, 7.49, 29.25], [3.33, 10.93, 6.51], [1.11, 13.8, 7.13], [3.32, 14.68, 8.66], [1.11, 10.64, 8.25], [-5.53, 8.45, 8.86], [3.32, 12.14, 10.1], [1.11, 15.25, 10.69], [1.11, 9.72, 11.25], [-5.54, 7.98, 12.2], [1.11, 12.53, 12.22], [3.32, 14.27, 13.05], [3.32, 10.58, 13.9], [1.11, 16.68, 14.33], [1.11, 12.99, 15.18], [3.32, 14.73, 16.0], [1.11, 10.19, 16.03], [-5.54, 8.45, 16.85], [3.32, 12.14, 17.7], [1.11, 15.12, 18.14], [1.11, 9.72, 18.99], [-5.54, 7.98, 19.81], [1.11, 12.53, 19.84], [3.32, 14.27, 20.66], [3.32, 10.58, 21.51], [1.11, 16.68, 21.94], [1.11, 12.99, 22.79], [3.32, 14.73, 23.61], [1.12, 10.2, 23.79], [-5.61, 8.43, 24.63], [3.36, 12.05, 25.22], [1.1, 15.08, 25.68], [1.19, 9.77, 26.82], [-5.58, 7.47, 27.56], [1.09, 12.64, 27.45], [3.52, 13.47, 28.77], [0.82, 15.45, 28.96], [-1.1, 1.84, 6.51], [-3.32, 4.71, 7.13], [-1.11, 5.6, 8.66], [5.54, 10.64, 8.25], [-1.1, 8.45, 8.86], [-1.11, 3.06, 10.1], [-3.32, 6.16, 10.69], [5.54, 9.72, 11.25], [-1.11, 7.98, 12.2], [-3.32, 3.44, 12.22], [-1.11, 5.18, 13.05], [-1.11, 1.49, 13.9], [-3.32, 7.59, 14.33], [-3.32, 3.9, 15.18], [-1.11, 5.64, 16.0], [5.54, 10.19, 16.03], [-1.11, 8.45, 16.85], [-1.11, 3.05, 17.7], [-3.32, 6.04, 18.14], [5.54, 9.72, 18.99], [-1.11, 7.98, 19.81], [-3.32, 3.44, 19.84], [-1.11, 5.18, 20.66], [-1.11, 1.49, 21.51], [-3.32, 7.59, 21.94], [-3.32, 3.9, 22.79], [-1.11, 5.64, 23.61], [5.5, 10.17, 23.6], [-1.11, 8.44, 24.59], [-1.11, 2.86, 25.17], [-3.35, 6.04, 25.77], [5.51, 9.64, 27.38], [-1.12, 7.8, 27.56], [-3.29, 3.45, 27.18], [-1.11, 4.66, 28.57], [-3.38, 7.48, 29.25], [-1.2, 8.4, 47.15], [-1.2, 11.43, 47.19], [-4.15, 8.4, 44.2], [-1.2, 8.4, 44.18], [-1.2, 8.4, 41.17], [-4.16, 8.4, 41.17], [-4.16, 8.4, 38.15], [-1.2, 8.4, 38.15], [-1.2, 8.39, 35.14], [-4.16, 8.41, 35.16], [-4.14, 8.4, 32.19], [-1.2, 8.42, 32.19], [1.76, 11.43, 47.15], [1.76, 14.46, 47.19], [-1.2, 11.43, 44.2], [1.76, 11.43, 44.18], [1.75, 11.43, 41.17], [-1.2, 11.43, 41.17], [-1.2, 11.43, 38.15], [1.75, 11.43, 38.15], [1.75, 11.44, 35.11], [-1.2, 11.42, 35.15], [-1.2, 11.43, 32.17], [1.76, 11.44, 32.06], [-4.15, 5.37, 47.15], [-4.15, 8.4, 47.19], [1.76, 14.46, 44.2], [-4.15, 5.37, 44.18], [-4.16, 5.37, 41.17], [1.75, 14.46, 41.17], [1.75, 14.46, 38.15], [-4.16, 5.37, 38.15], [-4.16, 5.37, 35.14], [1.75, 14.46, 35.13], [1.75, 14.46, 32.11], [-4.15, 5.34, 32.21], [1.76, 5.37, 47.15], [1.76, 8.4, 47.19], [-1.2, 5.37, 44.2], [1.76, 5.37, 44.18], [1.75, 5.37, 41.17], [-1.2, 5.37, 41.17], [-1.2, 5.37, 38.15], [1.75, 5.37, 38.15], [1.75, 5.37, 35.14], [-1.2, 5.36, 35.12], [-1.2, 5.38, 32.09], [1.75, 5.34, 32.21], [4.71, 8.4, 47.15], [4.71, 11.43, 47.19], [1.76, 8.4, 44.2], [4.71, 8.4, 44.18], [4.71, 8.4, 41.17], [1.75, 8.4, 41.17], [1.75, 8.4, 38.15], [4.71, 8.4, 38.15], [4.7, 8.39, 35.12], [1.76, 8.41, 35.16], [1.74, 8.41, 32.2], [4.69, 8.42, 32.06], [-1.2, 2.34, 47.15], [-1.2, 5.37, 47.19], [4.71, 11.43, 44.2], [-1.2, 2.34, 44.18], [-1.2, 2.34, 41.17], [4.71, 11.43, 41.17], [4.71, 11.43, 38.15], [-1.2, 2.34, 38.15], [-1.2, 2.35, 35.1], [4.71, 11.41, 35.13], [4.7, 11.44, 32.17], [-1.2, 2.31, 32.01], [-4.15, 11.43, 47.15], [4.71, 5.37, 47.19], [1.76, 2.34, 44.2], [-4.15, 11.43, 44.18], [-4.16, 11.43, 41.17], [1.75, 2.34, 41.17], [1.75, 2.34, 38.15], [-4.16, 11.43, 38.15], [-4.15, 11.44, 35.11], [1.75, 2.33, 35.13], [1.76, 2.35, 32.18], [-4.16, 11.44, 32.05], [-1.2, 14.46, 47.15], [7.67, 8.4, 47.19], [4.71, 5.37, 44.2], [-1.2, 14.46, 44.18], [-1.2, 14.46, 41.17], [4.71, 5.37, 41.17], [4.71, 5.37, 38.15], [-1.2, 14.46, 38.15], [-1.2, 14.45, 35.14], [4.71, 5.37, 35.12], [4.71, 5.38, 32.1], [-1.2, 14.46, 32.21], [-7.11, 8.4, 47.15], [1.76, 2.34, 47.19], [7.67, 8.4, 44.2], [-7.11, 8.4, 44.18], [-7.11, 8.4, 41.17], [7.66, 8.4, 41.17], [7.66, 8.4, 38.15], [-7.11, 8.4, 38.15], [-7.11, 8.39, 35.12], [7.66, 8.41, 35.12], [7.67, 8.37, 32.17], [-7.09, 8.43, 32.08]], "largest_force_eV_per_A": 0.033}, "notes_on_the_results": {"warnings": ["In r²SCAN's narrower gaps the two crystals' bands overlap, so charge that passes between them may make the offsets too small.", "The joined cell has rearranged, moving an atom of Se in ThSe₂ by 2.4 Å, and another search could end elsewhere."]}, "run_times": ["structure search with the learned potential PET-MAD and D3 (252 atoms): 432 s on 16 vCPUs (AMD EPYC).", "r²SCAN+rVV10 potentials and edges of a bulk crystal in our DFT code, 2 runs (2 to 12 atoms): 4 to 7 s each on 16 vCPUs (AMD EPYC).", "HSE06 band edges of a bulk crystal in our DFT code, 2 runs (2 to 12 atoms): 4 to 12 s each on 16 vCPUs (AMD EPYC).", "r²SCAN+rVV10 relaxation of a slab in our DFT code (252 atoms): 1,764 s on 60 vCPUs (Intel Xeon).", "r²SCAN+rVV10 single point of a slab in our DFT code (252 atoms): 495 s on 60 vCPUs (Intel Xeon).", "r²SCAN+rVV10 relaxation of a slab in our DFT code, 2 runs (108 to 144 atoms): 80 to 913 s each on 16 vCPUs (Intel Xeon).", "r²SCAN+rVV10 single point of a slab in our DFT code, 2 runs (108 to 144 atoms): 117 to 183 s each on 16 vCPUs (Intel Xeon).", "r²SCAN+rVV10 relaxation of a slab in our DFT code, with no result as it stopped with an error, 2 runs: 644 to 750 s each on 16 vCPUs (Intel Xeon).", "r²SCAN+rVV10 single point of a slab in our DFT code, with no result as it stopped with an error, 2 runs: 868 to 979 s each on 16 vCPUs (Intel Xeon)."]}